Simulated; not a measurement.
{"material": "Pnma BaCO₃(100) on R-3m RbLuSe₂(10-14)", "family": "junctions of semiconductors and insulators", "design": {"substrate": "RbLuSe2", "film": "BaCO3", "fit": 1}, "method": "One abrupt interface between two stoichiometric slabs in vacuum, at 0 K, with the film strained to the substrate. Indices are on the axes of each space group's standard setting. Each crystal was relaxed beforehand in r²SCAN+rVV10 in VASP. The learned potential PET-MAD ranked its faces and endings, and with D3 chose the arrangement, and but for magnetic metals and some other magnets set the film's thinning and inner displacements and each slab's far face, which DFT holds as they are. r²SCAN+rVV10 in our DFT code (PAW, 480 eV, dipole correction) relaxed up to 6 Å on each side of the interface, and the same atoms of each slab alone, for up to three pairs of endings. The values are those of the pair with the highest work of separation less the cost of its two cuts, which is the potential's less what the bare slabs gain in DFT. Band edges are those of the unstrained bulk crystals in HSE06, plus any spin–orbit shift from r²SCAN in VASP, lined up by the atoms' potentials in each slab's middle, and followed to the interface along any field there.", "check_against_measurements": {"summary": "The valence offsets were compared with published measurements on 103 pairs, whatever face was measured, and the conduction offsets on 40, many of them derived from measured gaps. They were 0.91 and 0.93 eV off (root mean square). Half of the valence offsets were within 0.38 eV, but 19 missed by over 1 eV, and the worst by 3.9 eV. Sorted afterwards, those with a face that is said to be made neutral by a partly filled plane, or with a warning of a field, did no better than predicting no change, and those with a gap of over 6 eV were about 1.2 eV off. The work and the dipole are unchecked. About a fifth of the library was added after this comparison: most of its magnets, ordered alloys and semimetals, every crystal of over 24 atoms, and those with Pr, Nd or a noble gas.", "properties": {"valence offset": {"bar": "missed, with a mean error in a change of 0.92 eV, against a bar of 0.35 and 1.76 for predicting no change", "least_change_taken_as_resolved": "0.95 eV"}, "conduction offset": {"bar": "missed, with a mean error in a change of 0.70 eV, against a bar of 0.35 and 1.42 for predicting no change", "least_change_taken_as_resolved": "0.95 eV"}}}, "known_limit": "Where our DFT code holds a lanthanide's 4f shell in the core, it uses pslibrary's PAW files with an added f projector. That projector was set by agreement with VASP, so a repeat in VASP isn't wholly independent.", "warnings": ["The 4f electrons of Lu are held in the core, as for a trivalent atom, by pslibrary's PAW files with an added f projector that was set by agreement with VASP.", "Nothing tests how far the two crystals would react in time, or whether this interface could be grown. Other faces, endings or oxygen contents can give very different values."], "substrate": {"formula": "RbLuSe2", "space_group": "R-3m", "lattice_lengths_A": [4.111, 4.111, 23.668], "face": "(10-14)", "cells_in_the_ending": 1, "outer_planes_before_relaxing": "RbLuSe, Se at 0.5 Å", "on_the_relaxed_bare_face": "each element's outermost atom lies at a depth of 0.0 Å for Rb, 0.0 Å for Se and 0.6 Å for Lu", "hse06_gap_eV": 2.65, "r2scan_rvv10_gap_without_spin_orbit_coupling_eV": 2.34, "spin_orbit_coupling_included": true, "bare_ionisation_energy_eV": 4.76, "bare_electron_affinity_eV": 2.1}, "film": {"formula": "BaCO3", "space_group": "Pnma", "lattice_lengths_A": [6.271, 5.323, 8.919], "face": "(100)", "cells_in_the_ending": 1, "outer_planes_before_relaxing": "CO₃, Ba₂ at 1.0 Å, CO₃ at 2.1 Å", "on_the_relaxed_bare_face": "each element's outermost atom lies at a depth of 0.0 Å for O, 0.0 Å for C and 0.8 Å for Ba", "note": "The lattice lengths are the unstrained crystal's, and the bare levels the strained film's.", "hse06_gap_eV": 6.26, "r2scan_rvv10_gap_without_spin_orbit_coupling_eV": 4.91, "spin_orbit_coupling_included": true, "bare_ionisation_energy_eV": 6.74, "bare_electron_affinity_eV": 0.47}, "fit": "3 cells of BaCO₃(100) on 4 of RbLuSe₂(10-14), with [001] along [20-2-1], in 151.4 Å² and 276 atoms; the film is strained by +3.2% and +3.0% in the plane and −4.0% along its normal", "values": {"valence_offset_eV": -2.8, "conduction_offset_eV": 0.81, "work_of_separation_J_per_m2": 0.68, "shortest_distance_across_A": 2.22, "interface_dipole_eV": -0.82, "alignment": "straddling (type I), with the lower conduction edge in RbLuSe₂ and the higher valence edge in RbLuSe₂"}, "standard_errors": {}, "definitions": {"valence_offset_eV": "The film's valence edge less the substrate's.", "conduction_offset_eV": "The film's conduction edge less the substrate's.", "work_of_separation_J_per_m2": "The energy to part the interface into two relaxed slabs, with the film still strained.", "shortest_distance_across_A": "The shortest distance between an atom of the substrate and one of the film.", "interface_dipole_eV": "How far joining raises the film's levels against the substrate's, from where a common vacuum level puts them."}, "search": ["the learned potential PET-MAD, with D3's dispersion, relaxed 32 placings, and has a work of separation of 0.71 J/m² for this one", "RbLuSe₂ ends, before relaxing and in one cell of its face, in RbLuSe, Se at 0.5 Å", "BaCO₃ ends, before relaxing and in one cell of its face, in CO₃, Ba₂ at 1.0 Å, CO₃ at 2.1 Å"], "other_endings": [], "bonding": "shortest distance across 2.22 Å (O–Lu, the film's atom first); contacts within 1.17 times their covalent radii and 0.7 Å of both atoms' shortest: O–Lu 2.6 per nm² at 2.22–2.32 Å, Ba–Se 2.6 per nm² at 3.20–3.51 Å, O–Rb 1.3 per nm² at 3.26–3.27 Å, Ba–Rb 1.3 per nm² at 4.11 Å", "structure": {"cell_A": [[0.0, 9.207, 0.0], [-16.444, 0.0, 0.0], [0.0, 0.0, 48.0]], "symbols": "Se Rb Lu Se Se Rb Lu Se Se Rb Lu Se Se Rb Lu Se Se Rb Lu Se Se Rb Lu Se Se Rb Lu Se Se Rb Lu Se Se Rb Lu Se Se Rb Lu Se Se Rb Lu Se Se Rb Lu Se Se Rb Lu Se Se Rb Lu Se Se Rb Lu Se Se Rb Lu Se Se Rb Lu Se Se Rb Lu Se Se Rb Lu Se Se Rb Lu Se Se Rb Lu Se Se Rb Lu Se Se Rb Lu Se Se Rb Lu Se O O C O Ba Ba O C O O O O C O Ba Ba O C O O C O O O Ba Ba O C O O O O C O Ba Ba O C O O O O C O Ba Ba O C O O C O O O Ba Ba O C O O O O C O Ba Ba O C O O O O C O Ba Ba O C O O C O O O Ba Ba O C O O O O C O Ba Ba O C O O O O C O Ba Ba O C O O C O O O Ba Ba O C O O O O C O Ba Ba O C O O O O C O Ba Ba O C O O C O O O Ba Ba O C O O O O C O Ba Ba O C O O O O C O Ba Ba O C O O C O O O Ba Ba O C O O", "substrate_atoms": 96, "positions_from_the_learned_potential_A": [[-8.22, 2.72, 6.64], [-10.27, 9.16, 6.62], [-10.28, 4.48, 7.16], [-8.22, 6.46, 7.11], [-10.28, 4.55, 9.85], [-8.22, 1.83, 9.91], [-8.22, 6.52, 9.93], [-10.28, 8.41, 10.15], [-8.22, 6.39, 12.78], [-10.28, 3.7, 13.01], [-10.28, 8.3, 13.01], [-8.22, 1.02, 13.24], [-10.28, 8.22, 15.83], [-8.22, 5.54, 16.06], [-8.22, 0.93, 16.06], [-10.28, 2.85, 16.29], [-8.24, 0.82, 18.89], [-10.25, 7.36, 19.22], [-10.29, 2.77, 19.14], [-8.21, 4.68, 19.3], [-10.35, 2.69, 21.92], [-12.34, 0.0, 22.15], [-12.4, 4.59, 22.2], [-10.29, 6.48, 22.51], [-4.11, 2.72, 6.64], [-6.16, 9.16, 6.62], [-6.17, 4.48, 7.16], [-4.11, 6.46, 7.11], [-6.17, 4.55, 9.85], [-4.11, 1.83, 9.91], [-4.11, 6.52, 9.93], [-6.17, 8.41, 10.15], [-4.11, 6.39, 12.78], [-6.17, 3.7, 13.01], [-6.17, 8.3, 13.01], [-4.11, 1.02, 13.24], [-6.17, 8.22, 15.83], [-4.11, 5.54, 16.06], [-4.11, 0.93, 16.06], [-6.17, 2.85, 16.29], [-4.09, 0.82, 18.89], [-6.16, 7.4, 19.28], [-6.17, 2.72, 19.14], [-4.13, 4.68, 19.3], [-6.17, 2.61, 21.9], [-8.33, 0.15, 22.63], [-8.18, 4.62, 22.13], [-6.17, 6.52, 22.57], [-16.44, 2.72, 6.64], [-2.05, 9.16, 6.62], [-2.06, 4.48, 7.16], [-16.44, 6.46, 7.11], [-2.05, 4.55, 9.85], [-16.44, 1.83, 9.91], [-0.0, 6.52, 9.93], [-2.06, 8.41, 10.15], [-0.0, 6.39, 12.78], [-2.06, 3.7, 13.01], [-2.06, 8.3, 13.01], [-0.0, 1.02, 13.24], [-2.06, 8.22, 15.83], [-0.0, 5.54, 16.06], [-0.0, 0.93, 16.06], [-2.06, 2.85, 16.29], [-0.0, 0.82, 18.85], [-2.08, 7.36, 19.22], [-2.04, 2.77, 19.14], [-0.01, 4.71, 19.32], [-1.98, 2.69, 21.92], [-4.01, 0.15, 22.63], [-4.16, 4.62, 22.13], [-2.05, 6.48, 22.51], [-12.33, 2.72, 6.64], [-14.38, 9.16, 6.62], [-14.39, 4.48, 7.16], [-12.33, 6.46, 7.11], [-14.39, 4.55, 9.85], [-12.33, 1.83, 9.91], [-12.33, 6.52, 9.93], [-14.39, 8.41, 10.15], [-12.33, 6.39, 12.78], [-14.39, 3.7, 13.01], [-14.39, 8.3, 13.01], [-12.33, 1.02, 13.24], [-14.39, 8.22, 15.83], [-12.33, 5.54, 16.06], [-12.33, 0.93, 16.06], [-14.39, 2.85, 16.29], [-12.33, 0.82, 18.85], [-14.39, 7.36, 19.08], [-14.39, 2.8, 19.07], [-12.33, 4.71, 19.32], [-14.39, 2.6, 21.73], [-16.43, 0.0, 22.16], [-16.38, 4.59, 22.19], [-14.39, 6.59, 22.29], [-10.54, 7.46, 41.34], [-12.77, 7.46, 41.36], [-11.65, 8.12, 41.38], [-11.65, 0.2, 41.37], [-11.66, 5.19, 40.46], [-14.4, 0.27, 40.6], [-14.4, 4.86, 39.68], [-14.4, 3.56, 39.69], [-15.52, 2.92, 39.72], [-13.28, 2.92, 39.71], [-10.54, 8.73, 38.44], [-12.78, 8.73, 38.45], [-11.66, 8.09, 38.45], [-11.66, 6.79, 38.41], [-11.66, 1.98, 37.63], [-14.4, 6.59, 37.5], [-14.4, 2.18, 36.6], [-14.4, 3.47, 36.56], [-15.51, 4.13, 36.57], [-13.29, 4.13, 36.56], [-11.66, 8.18, 35.52], [-10.55, 7.52, 35.52], [-12.77, 7.52, 35.52], [-11.66, 0.27, 35.49], [-11.66, 5.05, 34.56], [-14.4, 0.45, 34.51], [-14.4, 4.87, 33.59], [-14.4, 3.57, 33.55], [-15.51, 2.91, 33.56], [-13.29, 2.91, 33.55], [-10.55, 8.74, 32.51], [-12.77, 8.74, 32.51], [-11.66, 8.08, 32.51], [-11.66, 6.78, 32.48], [-11.66, 2.0, 31.55], [-14.4, 6.6, 31.5], [-14.4, 2.18, 30.58], [-14.4, 3.47, 30.54], [-15.51, 4.13, 30.55], [-13.29, 4.13, 30.54], [-10.55, 7.52, 29.5], [-12.77, 7.52, 29.5], [-11.66, 8.18, 29.5], [-11.66, 0.26, 29.42], [-11.64, 5.06, 28.61], [-14.4, 0.41, 28.55], [-14.39, 4.81, 27.51], [-14.4, 3.52, 27.6], [-15.52, 2.88, 27.66], [-13.28, 2.88, 27.66], [-11.67, 8.05, 26.36], [-10.56, 8.69, 26.34], [-12.8, 8.69, 26.29], [-11.68, 6.76, 26.4], [-11.67, 2.02, 25.71], [-14.39, 6.53, 25.54], [-14.4, 2.27, 24.93], [-14.4, 3.44, 24.48], [-15.53, 4.09, 24.29], [-13.26, 4.08, 24.29], [-16.02, 7.46, 41.34], [-1.81, 7.46, 41.36], [-0.69, 8.12, 41.38], [-0.69, 0.2, 41.37], [-0.7, 5.19, 40.46], [-3.43, 0.27, 40.6], [-3.44, 4.86, 39.68], [-3.44, 3.56, 39.69], [-4.56, 2.92, 39.72], [-2.32, 2.92, 39.71], [-16.02, 8.73, 38.44], [-1.81, 8.73, 38.45], [-0.7, 8.09, 38.45], [-0.7, 6.79, 38.41], [-0.69, 1.98, 37.63], [-3.44, 6.59, 37.5], [-3.44, 2.18, 36.6], [-3.44, 3.47, 36.56], [-4.55, 4.13, 36.57], [-2.33, 4.13, 36.56], [-0.7, 8.18, 35.52], [-16.03, 7.52, 35.52], [-1.8, 7.52, 35.52], [-0.7, 0.27, 35.49], [-0.7, 5.05, 34.56], [-3.44, 0.45, 34.51], [-3.44, 4.87, 33.59], [-3.44, 3.57, 33.55], [-4.54, 2.91, 33.56], [-2.33, 2.91, 33.55], [-16.04, 8.74, 32.51], [-1.81, 8.74, 32.51], [-0.7, 8.08, 32.51], [-0.7, 6.78, 32.48], [-0.7, 2.0, 31.55], [-3.44, 6.6, 31.5], [-3.44, 2.18, 30.58], [-3.44, 3.47, 30.54], [-4.55, 4.13, 30.55], [-2.33, 4.13, 30.54], [-16.03, 7.52, 29.5], [-1.8, 7.52, 29.5], [-0.7, 8.18, 29.5], [-0.7, 0.26, 29.42], [-0.71, 5.06, 28.61], [-3.46, 0.44, 28.49], [-3.44, 4.85, 27.65], [-3.45, 3.55, 27.63], [-4.58, 2.93, 27.56], [-2.35, 2.89, 27.73], [-0.68, 8.05, 26.36], [-16.0, 8.69, 26.29], [-1.79, 8.7, 26.34], [-0.68, 6.76, 26.4], [-0.67, 2.02, 25.71], [-3.41, 6.48, 25.55], [-3.4, 2.12, 24.9], [-3.27, 3.38, 24.75], [-4.29, 4.09, 24.29], [-2.21, 4.02, 25.06], [-5.06, 7.46, 41.34], [-7.29, 7.46, 41.36], [-6.17, 8.12, 41.38], [-6.17, 0.2, 41.37], [-6.18, 5.19, 40.46], [-8.91, 0.27, 40.6], [-8.92, 4.86, 39.68], [-8.92, 3.56, 39.69], [-10.04, 2.92, 39.72], [-7.8, 2.92, 39.71], [-5.06, 8.73, 38.44], [-7.3, 8.73, 38.45], [-6.18, 8.09, 38.45], [-6.18, 6.79, 38.41], [-6.18, 1.98, 37.63], [-8.92, 6.59, 37.5], [-8.92, 2.18, 36.6], [-8.92, 3.47, 36.56], [-10.03, 4.13, 36.57], [-7.81, 4.13, 36.56], [-6.18, 8.18, 35.52], [-5.07, 7.52, 35.52], [-7.29, 7.52, 35.52], [-6.18, 0.27, 35.49], [-6.18, 5.05, 34.56], [-8.92, 0.45, 34.51], [-8.92, 4.87, 33.59], [-8.92, 3.57, 33.55], [-10.03, 2.91, 33.56], [-7.81, 2.91, 33.55], [-5.07, 8.74, 32.51], [-7.29, 8.74, 32.51], [-6.18, 8.08, 32.51], [-6.18, 6.78, 32.48], [-6.18, 2.0, 31.55], [-8.92, 6.6, 31.5], [-8.92, 2.18, 30.58], [-8.92, 3.47, 30.54], [-10.03, 4.13, 30.55], [-7.81, 4.13, 30.54], [-5.07, 7.52, 29.5], [-7.29, 7.52, 29.5], [-6.18, 8.18, 29.5], [-6.18, 0.26, 29.41], [-6.18, 5.09, 28.62], [-8.89, 0.44, 28.49], [-8.91, 4.85, 27.65], [-8.9, 3.56, 27.63], [-10.0, 2.89, 27.73], [-7.76, 2.93, 27.56], [-6.18, 8.13, 26.26], [-5.05, 8.77, 26.17], [-7.29, 8.77, 26.16], [-6.18, 6.85, 26.43], [-6.17, 2.15, 25.5], [-8.93, 6.48, 25.55], [-8.95, 2.12, 24.91], [-9.08, 3.38, 24.75], [-10.14, 4.02, 25.06], [-8.06, 4.08, 24.29]], "relaxed_positions_A": [[-8.22, 2.72, 6.64], [-10.27, 9.16, 6.62], [-10.28, 4.48, 7.16], [-8.22, 6.46, 7.11], [-10.28, 4.55, 9.85], [-8.22, 1.83, 9.91], [-8.22, 6.52, 9.93], [-10.28, 8.41, 10.15], [-8.22, 6.39, 12.78], [-10.28, 3.7, 13.01], [-10.28, 8.3, 13.01], [-8.22, 1.02, 13.24], [-10.28, 8.22, 15.83], [-8.22, 5.54, 16.06], [-8.22, 0.93, 16.06], [-10.28, 2.85, 16.29], [-8.24, 0.85, 18.91], [-10.26, 7.37, 19.17], [-10.3, 2.77, 19.11], [-8.21, 4.67, 19.34], [-10.36, 2.72, 21.95], [-12.34, 0.01, 22.09], [-12.42, 4.6, 22.16], [-10.3, 6.48, 22.53], [-4.11, 2.72, 6.64], [-6.16, 9.16, 6.62], [-6.17, 4.48, 7.16], [-4.11, 6.46, 7.11], [-6.17, 4.55, 9.85], [-4.11, 1.83, 9.91], [-4.11, 6.52, 9.93], [-6.17, 8.41, 10.15], [-4.11, 6.39, 12.78], [-6.17, 3.7, 13.01], [-6.17, 8.3, 13.01], [-4.11, 1.02, 13.24], [-6.17, 8.22, 15.83], [-4.11, 5.54, 16.06], [-4.11, 0.93, 16.06], [-6.17, 2.85, 16.29], [-4.1, 0.85, 18.91], [-6.17, 7.4, 19.25], [-6.17, 2.73, 19.1], [-4.12, 4.67, 19.34], [-6.17, 2.63, 21.92], [-8.32, 0.13, 22.43], [-8.18, 4.61, 22.13], [-6.17, 6.52, 22.66], [-16.44, 2.72, 6.64], [-2.05, 9.16, 6.62], [-2.06, 4.48, 7.16], [-16.44, 6.46, 7.11], [-2.05, 4.55, 9.85], [-16.44, 1.83, 9.91], [-0.0, 6.52, 9.93], [-2.06, 8.41, 10.15], [0.0, 6.39, 12.78], [-2.06, 3.7, 13.01], [-2.06, 8.3, 13.01], [0.0, 1.02, 13.24], [-2.06, 8.22, 15.83], [0.0, 5.54, 16.06], [0.0, 0.93, 16.06], [-2.06, 2.85, 16.29], [-0.01, 0.85, 18.86], [-2.07, 7.37, 19.17], [-2.04, 2.77, 19.11], [-0.0, 4.7, 19.34], [-1.98, 2.72, 21.95], [-4.02, 0.13, 22.44], [-4.16, 4.61, 22.13], [-2.04, 6.48, 22.53], [-12.33, 2.72, 6.64], [-14.38, 9.16, 6.62], [-14.39, 4.48, 7.16], [-12.33, 6.46, 7.11], [-14.39, 4.55, 9.85], [-12.33, 1.83, 9.91], [-12.33, 6.52, 9.93], [-14.39, 8.41, 10.15], [-12.33, 6.39, 12.78], [-14.39, 3.7, 13.01], [-14.39, 8.3, 13.01], [-12.33, 1.02, 13.24], [-14.39, 8.22, 15.83], [-12.33, 5.54, 16.06], [-12.33, 0.93, 16.06], [-14.39, 2.85, 16.29], [-12.33, 0.85, 18.86], [-14.39, 7.37, 19.04], [-14.39, 2.79, 19.04], [-12.33, 4.7, 19.34], [-14.39, 2.62, 21.73], [-16.44, 0.01, 22.09], [-16.36, 4.6, 22.16], [-14.39, 6.6, 22.27], [-10.53, 7.46, 41.31], [-12.76, 7.46, 41.33], [-11.65, 8.12, 41.35], [-11.65, 0.2, 41.34], [-11.66, 5.19, 40.43], [-14.39, 0.27, 40.57], [-14.39, 4.86, 39.65], [-14.4, 3.56, 39.66], [-15.51, 2.92, 39.69], [-13.28, 2.92, 39.68], [-10.54, 8.73, 38.41], [-12.77, 8.73, 38.42], [-11.65, 8.09, 38.42], [-11.66, 6.79, 38.38], [-11.65, 1.98, 37.6], [-14.4, 6.59, 37.47], [-14.4, 2.18, 36.57], [-14.4, 3.47, 36.53], [-15.5, 4.13, 36.54], [-13.29, 4.14, 36.53], [-11.65, 8.18, 35.49], [-10.55, 7.52, 35.49], [-12.76, 7.52, 35.5], [-11.66, 0.27, 35.46], [-11.66, 5.05, 34.53], [-14.4, 0.45, 34.48], [-14.4, 4.87, 33.56], [-14.4, 3.58, 33.52], [-15.5, 2.91, 33.53], [-13.29, 2.92, 33.52], [-10.55, 8.74, 32.48], [-12.76, 8.74, 32.48], [-11.66, 8.08, 32.48], [-11.66, 6.78, 32.45], [-11.66, 2.0, 31.52], [-14.4, 6.6, 31.47], [-14.4, 2.18, 30.55], [-14.4, 3.47, 30.51], [-15.5, 4.13, 30.52], [-13.29, 4.14, 30.51], [-10.55, 7.52, 29.47], [-12.76, 7.52, 29.48], [-11.65, 8.18, 29.47], [-11.66, 0.26, 29.41], [-11.63, 5.05, 28.53], [-14.4, 0.41, 28.46], [-14.39, 4.81, 27.48], [-14.39, 3.52, 27.57], [-15.52, 2.88, 27.64], [-13.27, 2.88, 27.63], [-11.68, 8.06, 26.36], [-10.56, 8.71, 26.34], [-12.8, 8.7, 26.3], [-11.68, 6.77, 26.4], [-11.68, 2.02, 25.61], [-14.4, 6.53, 25.47], [-14.39, 2.3, 24.94], [-14.39, 3.47, 24.47], [-15.52, 4.11, 24.27], [-13.26, 4.11, 24.27], [-16.02, 7.46, 41.31], [-1.8, 7.46, 41.33], [-0.69, 8.12, 41.35], [-0.68, 0.2, 41.34], [-0.69, 5.19, 40.43], [-3.43, 0.27, 40.57], [-3.43, 4.86, 39.65], [-3.43, 3.56, 39.66], [-4.55, 2.92, 39.69], [-2.31, 2.92, 39.68], [-16.02, 8.73, 38.41], [-1.81, 8.73, 38.42], [-0.69, 8.09, 38.42], [-0.69, 6.79, 38.38], [-0.69, 1.98, 37.6], [-3.43, 6.59, 37.47], [-3.44, 2.18, 36.57], [-3.43, 3.47, 36.53], [-4.54, 4.13, 36.54], [-2.33, 4.14, 36.53], [-0.69, 8.18, 35.49], [-16.03, 7.52, 35.49], [-1.8, 7.52, 35.5], [-0.69, 0.27, 35.46], [-0.69, 5.05, 34.53], [-3.43, 0.45, 34.48], [-3.44, 4.87, 33.56], [-3.43, 3.58, 33.52], [-4.54, 2.91, 33.53], [-2.33, 2.92, 33.52], [-16.03, 8.74, 32.48], [-1.8, 8.74, 32.48], [-0.69, 8.08, 32.48], [-0.69, 6.78, 32.45], [-0.69, 2.0, 31.52], [-3.43, 6.6, 31.47], [-3.44, 2.18, 30.55], [-3.43, 3.47, 30.51], [-4.54, 4.13, 30.52], [-2.33, 4.14, 30.51], [-16.03, 7.52, 29.47], [-1.8, 7.52, 29.48], [-0.69, 8.18, 29.47], [-0.69, 0.26, 29.41], [-0.71, 5.05, 28.53], [-3.46, 0.45, 28.39], [-3.44, 4.86, 27.66], [-3.45, 3.57, 27.63], [-4.59, 2.95, 27.54], [-2.36, 2.9, 27.74], [-0.67, 8.06, 26.36], [-15.99, 8.7, 26.3], [-1.78, 8.71, 26.34], [-0.67, 6.77, 26.4], [-0.66, 2.03, 25.61], [-3.42, 6.5, 25.49], [-3.39, 2.13, 24.93], [-3.26, 3.39, 24.78], [-4.27, 4.09, 24.28], [-2.22, 4.04, 25.13], [-5.05, 7.46, 41.31], [-7.28, 7.46, 41.33], [-6.17, 8.12, 41.35], [-6.16, 0.2, 41.34], [-6.17, 5.19, 40.43], [-8.91, 0.27, 40.57], [-8.91, 4.86, 39.65], [-8.91, 3.56, 39.66], [-10.03, 2.92, 39.69], [-7.79, 2.92, 39.68], [-5.05, 8.73, 38.41], [-7.29, 8.73, 38.42], [-6.17, 8.09, 38.42], [-6.17, 6.79, 38.38], [-6.17, 1.98, 37.6], [-8.92, 6.59, 37.47], [-8.92, 2.18, 36.57], [-8.91, 3.47, 36.53], [-10.02, 4.13, 36.54], [-7.81, 4.14, 36.53], [-6.17, 8.18, 35.49], [-5.07, 7.52, 35.49], [-7.28, 7.52, 35.5], [-6.18, 0.27, 35.46], [-6.17, 5.05, 34.53], [-8.92, 0.45, 34.48], [-8.92, 4.87, 33.56], [-8.91, 3.58, 33.52], [-10.02, 2.91, 33.53], [-7.81, 2.92, 33.52], [-5.07, 8.74, 32.48], [-7.28, 8.74, 32.48], [-6.18, 8.08, 32.48], [-6.18, 6.78, 32.45], [-6.17, 2.0, 31.52], [-8.92, 6.6, 31.47], [-8.92, 2.18, 30.55], [-8.91, 3.47, 30.51], [-10.02, 4.13, 30.52], [-7.81, 4.14, 30.51], [-5.07, 7.52, 29.47], [-7.28, 7.52, 29.48], [-6.17, 8.18, 29.47], [-6.17, 0.26, 29.41], [-6.17, 5.09, 28.55], [-8.88, 0.45, 28.39], [-8.91, 4.87, 27.66], [-8.89, 3.57, 27.63], [-9.99, 2.9, 27.74], [-7.76, 2.95, 27.54], [-6.17, 8.14, 26.3], [-5.05, 8.79, 26.2], [-7.29, 8.79, 26.2], [-6.17, 6.86, 26.46], [-6.17, 2.17, 25.4], [-8.92, 6.5, 25.5], [-8.95, 2.13, 24.93], [-9.08, 3.39, 24.78], [-10.12, 4.04, 25.12], [-8.07, 4.09, 24.28]], "largest_force_eV_per_A": 0.034}, "notes_on_the_results": {"warnings": ["In the slab of BaCO₃, the elements' potentials have shifted from the bulk's by amounts that differ by 0.38 eV, and their mean places its edges."]}, "run_times": ["structure search with the learned potential PET-MAD and D3 (276 atoms): 1,005 s on 16 vCPUs (AMD EPYC).", "r²SCAN+rVV10 potentials and edges of a bulk crystal in our DFT code (4 atoms): 6 s on 16 vCPUs (AMD EPYC).", "HSE06 band edges of a bulk crystal in our DFT code (4 atoms): 39 s on 16 vCPUs (AMD EPYC).", "r²SCAN+rVV10 potentials and edges of a bulk crystal in our DFT code (20 atoms): 6 s on 16 vCPUs (AMD EPYC).", "HSE06 band edges of a bulk crystal in our DFT code (20 atoms): 8 s on 16 vCPUs (AMD EPYC).", "r²SCAN+rVV10 relaxation of a slab in our DFT code (276 atoms): 1,893 s on 60 vCPUs (AMD EPYC).", "r²SCAN+rVV10 single point of a slab in our DFT code (276 atoms): 568 s on 60 vCPUs (Intel Xeon).", "r²SCAN+rVV10 relaxation of a slab in our DFT code (96 atoms): 401 s on 16 vCPUs (AMD EPYC).", "r²SCAN+rVV10 single point of a slab in our DFT code (96 atoms): 188 s on 16 vCPUs (AMD EPYC).", "r²SCAN+rVV10 relaxation of a slab in our DFT code (180 atoms): 152 s on 16 vCPUs (AMD EPYC).", "r²SCAN+rVV10 single point of a slab in our DFT code (180 atoms): 74 s on 16 vCPUs (AMD EPYC)."]}